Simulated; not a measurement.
{"material": "amorphous Si₅₉Y₂₉Sc₁₂ oxide", "family": "silicate, aluminate and oxynitride glasses", "design": {"Al": 0, "Mg": 0, "Sr": 0, "La": 0, "Y": 29, "Sc": 12, "Ta": 0, "Ti": 0, "nitrogen": 0}, "nominal_atomic_percent": {"Si": 21.11, "Y": 10.38, "Sc": 4.29, "O": 64.22}, "method": "One small cell of this glass, which a learned potential quenched from the melt. r²SCAN in the DFT code relaxed the atoms without spin, in a cell whose volume the potential had set, and HSE06 was run on the result. A gap lies between a cell's highest filled and lowest empty levels at Γ, so tail and defect states count. The formation energy is from the elements' crystals and O₂ and N₂ molecules, with no correction. The quench is many orders of magnitude faster than any real melt's, and the glass has no hydrogen or pores, so a deposited film may be denser or lighter. This composition may crystallise or unmix when it is really melted.", "check_against_measurements": "None of these values has been checked against measurements.", "atoms_in_the_cell": {"O": 52, "Sc": 3, "Si": 17, "Y": 9}, "shows_crystalline_order": false, "formation_energy_ev_per_atom": -3.266, "r2scan_gap_ev": 4.684, "hse06_gap_ev": 5.996, "relaxation": {"converged": true, "steps": 5, "energy_change_ev": -0.084, "largest_force_left_ev_per_angstrom": 0.049}, "structure_from_the_learned_potential": {"cubic_cell_side_angstrom": 10.366, "positions_angstrom": {"O": [[0.795, 6.857, 2.453], [1.712, 3.247, 1.552], [4.692, 3.066, 5.28], [2.783, 0.469, 8.499], [7.117, 7.286, 4.358], [8.411, 10.339, 9.787], [6.501, 3.508, 7.136], [8.201, 4.773, 8.851], [3.689, 8.767, 1.933], [6.297, 9.32, 2.01], [4.068, 3.205, 2.716], [7.624, 10.003, 5.853], [6.443, 3.081, 3.205], [1.143, 9.51, 2.365], [4.007, 3.38, 7.88], [5.021, 5.847, 3.478], [8.136, 2.472, 10.121], [10.222, 0.062, 5.353], [8.222, 4.915, 5.086], [10.243, 4.405, 6.879], [5.565, 6.969, 0.955], [5.053, 0.849, 3.905], [0.908, 5.046, 4.403], [5.251, 4.502, 9.87], [5.275, 6.263, 6.081], [0.174, 9.648, 8.248], [6.684, 8.016, 8.756], [5.063, 1.177, 7.086], [10.112, 4.112, 0.093], [2.907, 0.967, 2.062], [1.122, 8.406, 0.151], [1.837, 7.525, 8.202], [8.56, 2.142, 5.18], [2.184, 5.281, 6.703], [7.812, 4.616, 1.291], [4.72, 9.161, 10.131], [9.716, 7.118, 4.676], [2.87, 10.319, 5.979], [9.352, 1.777, 7.892], [4.544, 9.073, 7.519], [8.159, 0.183, 3.461], [9.759, 7.256, 8.877], [9.694, 2.38, 2.146], [4.8, 8.353, 4.585], [8.041, 6.904, 6.775], [1.523, 2.748, 5.775], [0.282, 1.542, 10.225], [2.488, 4.615, 9.604], [3.754, 2.482, 0.125], [4.42, 6.824, 8.564], [1.988, 7.583, 4.713], [9.204, 8.385, 1.521]], "Sc": [[8.494, 3.407, 6.806], [6.338, 9.676, 4.153], [8.143, 9.952, 1.495]], "Si": [[1.206, 4.302, 5.867], [8.741, 0.512, 4.976], [0.629, 8.272, 8.927], [9.149, 1.369, 9.447], [8.312, 6.529, 5.247], [5.512, 6.845, 4.593], [5.081, 2.793, 6.829], [8.437, 4.083, 10.272], [5.09, 2.475, 3.826], [5.108, 8.237, 8.824], [0.415, 8.262, 1.695], [3.113, 2.484, 1.637], [3.846, 3.803, 9.45], [0.812, 6.667, 4.085], [0.299, 2.804, 0.97], [3.817, 0.151, 7.288], [5.111, 8.442, 1.28]], "Y": [[3.255, 7.168, 6.576], [2.629, 10.1, 0.337], [8.376, 8.858, 7.774], [0.809, 5.427, 8.625], [6.322, 5.703, 8.053], [1.011, 0.973, 6.902], [8.463, 3.549, 3.385], [2.841, 9.638, 3.781], [5.641, 4.949, 1.667]]}}, "structure_relaxed_by_dft": {"cubic_cell_side_angstrom": 10.366, "positions_angstrom": {"O": [[0.746, 6.873, 2.459], [1.666, 3.2, 1.587], [4.673, 3.077, 5.286], [2.83, 0.444, 8.51], [7.113, 7.286, 4.359], [8.423, 10.337, 9.789], [6.474, 3.535, 7.138], [8.216, 4.762, 8.837], [3.73, 8.733, 1.932], [6.325, 9.361, 2.006], [4.037, 3.205, 2.728], [7.636, 10.009, 5.843], [6.422, 3.08, 3.196], [1.175, 9.515, 2.403], [3.966, 3.344, 7.876], [4.998, 5.873, 3.476], [8.118, 2.472, 10.099], [10.229, 0.055, 5.359], [8.214, 4.913, 5.066], [10.244, 4.373, 6.863], [5.664, 6.989, 0.955], [5.05, 0.855, 3.926], [0.896, 5.046, 4.406], [5.217, 4.511, 9.852], [5.266, 6.282, 6.088], [0.187, 9.64, 8.229], [6.706, 8.014, 8.758], [5.077, 1.184, 7.07], [10.093, 4.108, 0.117], [2.951, 0.946, 2.073], [1.115, 8.429, 0.169], [1.823, 7.502, 8.233], [8.578, 2.154, 5.186], [2.169, 5.28, 6.701], [7.78, 4.596, 1.287], [4.767, 9.163, 10.134], [9.721, 7.127, 4.699], [2.884, 10.301, 5.989], [9.322, 1.755, 7.852], [4.588, 9.077, 7.51], [8.167, 0.217, 3.469], [9.74, 7.279, 8.918], [9.627, 2.289, 2.083], [4.812, 8.367, 4.572], [8.036, 6.895, 6.769], [1.547, 2.741, 5.749], [0.268, 1.555, 10.169], [2.454, 4.602, 9.588], [3.721, 2.494, 0.139], [4.443, 6.834, 8.584], [1.992, 7.575, 4.71], [9.208, 8.476, 1.547]], "Sc": [[8.475, 3.415, 6.801], [6.354, 9.691, 4.164], [8.16, 10.039, 1.494]], "Si": [[1.209, 4.287, 5.855], [8.756, 0.518, 4.984], [0.624, 8.276, 8.948], [9.122, 1.374, 9.413], [8.312, 6.524, 5.238], [5.513, 6.851, 4.588], [5.068, 2.799, 6.83], [8.426, 4.077, 10.27], [5.072, 2.483, 3.836], [5.133, 8.249, 8.82], [0.418, 8.293, 1.717], [3.091, 2.469, 1.648], [3.818, 3.803, 9.438], [0.805, 6.663, 4.089], [0.265, 2.768, 0.951], [3.847, 0.144, 7.286], [5.171, 8.443, 1.279]], "Y": [[3.243, 7.149, 6.605], [2.687, 10.071, 0.355], [8.403, 8.841, 7.762], [0.759, 5.422, 8.617], [6.327, 5.735, 8.053], [1.025, 0.969, 6.904], [8.456, 3.519, 3.372], [2.882, 9.599, 3.795], [5.616, 4.965, 1.66]]}}, "run_times": ["a learned potential's quench at 7 K/ps in LAMMPS, 4 melts to a run, 4 runs (397 atoms): 4,561 to 5,145 s each on 4 vCPUs (AMD EPYC).", "a learned potential's quench of 6 small cells in LAMMPS (81 atoms): 297 s on 4 vCPUs (AMD EPYC).", "r²SCAN relaxation, 6 runs (81 atoms): 24 to 119 s each on 16 vCPUs (AMD EPYC, Intel Xeon).", "r²SCAN single point, 6 runs (81 atoms): 6 to 13 s each on 16 vCPUs (AMD EPYC, Intel Xeon).", "HSE06 single point, 6 runs (81 atoms): 9 to 17 s each on 16 vCPUs (AMD EPYC)."]}